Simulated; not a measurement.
{"material": "amorphous Si₅₈Mg₄₂ oxide", "family": "silicate, aluminate and oxynitride glasses", "design": {"Al": 0, "Mg": 42, "Sr": 0, "La": 0, "Y": 0, "Sc": 0, "Ta": 0, "Ti": 0, "nitrogen": 0}, "nominal_atomic_percent": {"Si": 22.48, "Mg": 16.28, "O": 61.24}, "method": "One small cell of this glass, which a learned potential quenched from the melt. r²SCAN in the DFT code relaxed the atoms without spin, in a cell whose volume the potential had set, and HSE06 was run on the result. A gap lies between a cell's highest filled and lowest empty levels at Γ, so tail and defect states count. The formation energy is from the elements' crystals and O₂ and N₂ molecules, with no correction. The quench is many orders of magnitude faster than any real melt's, and the glass has no hydrogen or pores, so a deposited film may be denser or lighter. This composition may crystallise or unmix when it is really melted.", "check_against_measurements": "None of these values has been checked against measurements.", "atoms_in_the_cell": {"Mg": 13, "O": 49, "Si": 18}, "shows_crystalline_order": false, "formation_energy_ev_per_atom": -2.9, "r2scan_gap_ev": 4.218, "hse06_gap_ev": 5.288, "relaxation": {"converged": true, "steps": 6, "energy_change_ev": -0.083, "largest_force_left_ev_per_angstrom": 0.018}, "structure_from_the_learned_potential": {"cubic_cell_side_angstrom": 10.179, "positions_angstrom": {"Mg": [[9.104, 4.401, 8.745], [9.763, 8.397, 3.563], [3.584, 0.111, 1.552], [3.151, 4.794, 4.371], [6.114, 1.469, 1.75], [1.028, 7.397, 8.379], [9.83, 4.205, 4.179], [6.438, 5.409, 9.967], [8.364, 6.954, 6.27], [6.524, 5.744, 3.837], [7.746, 3.913, 1.952], [7.256, 8.038, 1.311], [0.111, 2.221, 6.981]], "O": [[6.136, 9.44, 4.944], [4.538, 5.748, 0.882], [2.334, 5.978, 7.481], [0.905, 1.133, 8.694], [3.545, 6.647, 5.379], [7.653, 0.681, 6.529], [6.046, 1.913, 8.366], [9.11, 7.383, 1.862], [5.943, 7.147, 2.51], [7.925, 2.085, 2.278], [3.24, 6.675, 2.925], [3.754, 8.914, 4.124], [4.181, 0.833, 5.562], [8.573, 8.604, 5.147], [1.287, 7.962, 4.27], [9.488, 0.957, 0.495], [5.871, 3.638, 1.145], [4.691, 7.373, 7.77], [1.89, 0.812, 1.03], [0.85, 3.12, 0.181], [8.63, 2.544, 8.038], [0.451, 4.098, 7.449], [2.981, 3.814, 1.747], [0.633, 5.241, 1.777], [10.087, 6.571, 6.94], [5.596, 9.616, 8.704], [7.483, 9.882, 1.675], [6.621, 7.38, 9.68], [0.631, 2.932, 2.758], [7.146, 8.315, 7.189], [6.731, 3.21, 6.276], [9.785, 0.368, 3.059], [6.856, 5.853, 5.746], [2.949, 3.186, 5.312], [8.398, 5.075, 0.519], [4.02, 8.453, 1.111], [4.888, 4.619, 3.361], [1.771, 1.061, 6.489], [4.88, 0.746, 3.019], [1.997, 1.068, 3.989], [7.177, 4.988, 8.199], [4.76, 4.921, 6.993], [8.228, 4.931, 3.46], [1.165, 5.136, 5.05], [1.967, 8.961, 7.99], [9.945, 2.294, 4.995], [4.831, 1.116, 0.396], [0.079, 6.472, 9.715], [3.531, 0.996, 8.337]], "Si": [[6.389, 4.719, 6.8], [4.796, 10.104, 4.377], [4.558, 4.351, 1.803], [7.28, 2.071, 7.33], [0.497, 1.598, 3.753], [2.135, 0.335, 7.925], [1.359, 3.806, 1.561], [6.01, 8.123, 8.402], [3.864, 6.269, 6.95], [4.437, 7.136, 1.847], [0.797, 1.447, 0.104], [2.801, 1.639, 5.331], [4.99, 0.88, 9.019], [0.97, 5.369, 6.633], [2.81, 7.638, 4.204], [7.403, 9.397, 5.915], [8.671, 0.74, 1.85], [9.644, 6.128, 0.966]]}}, "structure_relaxed_by_dft": {"cubic_cell_side_angstrom": 10.179, "positions_angstrom": {"Mg": [[9.087, 4.429, 8.757], [9.789, 8.43, 3.552], [3.619, 0.069, 1.525], [3.136, 4.758, 4.363], [6.124, 1.486, 1.757], [1.053, 7.412, 8.398], [9.799, 4.183, 4.21], [6.414, 5.431, 9.971], [8.377, 6.985, 6.289], [6.504, 5.756, 3.855], [7.728, 3.934, 1.981], [7.256, 8.049, 1.318], [0.121, 2.24, 7.015]], "O": [[6.146, 9.418, 4.903], [4.542, 5.727, 0.875], [2.34, 5.98, 7.461], [0.891, 1.151, 8.697], [3.562, 6.645, 5.352], [7.632, 0.697, 6.519], [6.045, 1.929, 8.363], [9.123, 7.388, 1.855], [5.948, 7.12, 2.489], [7.941, 2.106, 2.257], [3.227, 6.663, 2.892], [3.766, 8.89, 4.024], [4.175, 0.776, 5.559], [8.584, 8.622, 5.152], [1.295, 7.947, 4.266], [9.508, 0.916, 0.502], [5.846, 3.615, 1.19], [4.702, 7.331, 7.769], [1.93, 0.768, 0.998], [0.856, 3.093, 0.213], [8.62, 2.554, 8.049], [0.406, 4.132, 7.429], [2.964, 3.823, 1.814], [0.617, 5.234, 1.764], [10.12, 6.615, 6.913], [5.533, 9.621, 8.631], [7.494, 9.88, 1.727], [6.612, 7.41, 9.682], [0.628, 2.941, 2.796], [7.138, 8.321, 7.179], [6.758, 3.237, 6.271], [9.795, 0.374, 3.072], [6.869, 5.873, 5.76], [2.991, 3.159, 5.322], [8.365, 5.088, 0.535], [4.056, 8.432, 1.061], [4.881, 4.622, 3.384], [1.771, 1.064, 6.502], [4.88, 0.75, 3.006], [1.998, 1.047, 4.014], [7.146, 4.997, 8.208], [4.748, 4.898, 6.94], [8.21, 4.932, 3.496], [1.173, 5.118, 5.039], [1.996, 8.988, 8.052], [9.948, 2.293, 5.023], [4.88, 1.075, 0.389], [0.047, 6.447, 9.688], [3.512, 1.068, 8.369]], "Si": [[6.385, 4.733, 6.797], [4.793, 10.086, 4.348], [4.547, 4.352, 1.832], [7.275, 2.086, 7.324], [0.506, 1.596, 3.78], [2.136, 0.361, 7.945], [1.347, 3.798, 1.582], [5.988, 8.134, 8.387], [3.865, 6.257, 6.921], [4.439, 7.127, 1.828], [0.818, 1.422, 0.119], [2.81, 1.619, 5.344], [4.98, 0.898, 9.006], [0.968, 5.388, 6.614], [2.815, 7.618, 4.173], [7.391, 9.409, 5.905], [8.68, 0.745, 1.867], [9.632, 6.127, 0.955]]}}, "run_times": ["a learned potential's quench at 7 K/ps in LAMMPS, 4 melts to a run, 4 runs (400 atoms): 4,034 to 4,148 s each on 4 vCPUs (AMD EPYC).", "a learned potential's quench of 6 small cells in LAMMPS (80 atoms): 253 s on 4 vCPUs (AMD EPYC).", "r²SCAN relaxation, 6 runs (80 atoms): 16 to 46 s each on 16 vCPUs (AMD EPYC, Intel Xeon).", "r²SCAN single point, 6 runs (80 atoms): 5 to 14 s each on 16 vCPUs (AMD EPYC, Intel Xeon).", "HSE06 single point, 6 runs (80 atoms): 12 to 32 s each on 16 vCPUs (AMD EPYC, Intel Xeon)."]}